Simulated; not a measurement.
{"formula": "Y3Cu4P4O2", "space_group": "I4/mmm", "property": "orbital make-up of the electronic states", "method": {"name": "r²SCAN, with Löwdin's projections of the states", "program": "our DFT code", "known_error": "In our tests on 61 crystals, our DFT code and VASP agreed within 0.05 eV on a centre and 1 point on a share nine times in ten, but another choice of orbitals often changes a share by 10 to 60% of itself, and typically moves a centre by 0.1 eV, or by 0.3 for an early metal's d and 0.7 for a metal's p."}, "notes": ["Our DFT code projects the states on free atoms' orbitals, made orthogonal by Löwdin's method, and our own script averages over energy, so counts and shares are approximate.", "A shell's centre is the mean energy of the middle 80% of its filled states, over all its element's atoms, and its marks are the means around their 10% and 90% points. Its count includes its share of the bonds, so a formally empty shell has one too.", "What a shell has below the lowest energy that is counted, as in the 2s bands of N, O and F, is left out, so its count can be short.", "Energies are from the Fermi level, and states are counted down to −12 eV. A shell may have gaps between its marks, so its centre is a mean and needn't be a level. Weight in a distant band can pull a mark far out, and the centre too.", "Densities of states are of both spins, and are converged to about 5%, except beside narrow peaks and in dips. Those at the Fermi level are averaged over about 0.1 eV, so beside a steep edge they take in its tail.", "The rest of the states lies in shells that aren't named, such as most elements' outer s, or in no orbital, as between the atoms. Most metals' empty p shells aren't projected on, so their neighbours' counts and shares take in part of that weight.", "The d shell of Y is wide enough to take in part of the neighbours' states, so its weight in the filled states and at the Fermi level can be too high."], "structure": {"cell": {"a": 3.872, "c": 26.388}, "sites": [["Y", "2a", 0, 0, 0], ["Y", "4e", 0, 0, 0.292], ["Cu", "8g", 0, 0.5, 0.095], ["P", "4e", 0, 0, 0.144], ["P", "4e", 0, 0, 0.4578], ["O", "4d", 0, 0.5, 0.25]], "relaxed_in": "r²SCAN", "starting_structure": "a guess, made by putting other elements into another crystal's structure, and relaxing or resizing it with learned potentials"}, "values": {"filled_shells": {"Y 4d": {"electrons_per_atom": 1.7, "centre_eV": -3.84, "lower_mark_eV": -7.7, "upper_mark_eV": -1.1}, "Cu 3d": {"electrons_per_atom": 9.7, "centre_eV": -3.58, "lower_mark_eV": -5.0, "upper_mark_eV": -2.0}, "P 3p": {"electrons_per_atom": 4.0, "centre_eV": -3.99, "lower_mark_eV": -6.8, "upper_mark_eV": -0.7}, "O 2p": {"electrons_per_atom": 4.9, "centre_eV": -3.85, "lower_mark_eV": -5.1, "upper_mark_eV": -2.6}}, "states_at_the_fermi_level_per_eV_per_atom": 0.17, "mean_states_per_eV_per_atom_in_ranges_from_the_fermi_level": {"−1.5 to 0 eV": 0.34, "−0.3 to 0 eV": 0.32, "0 to 0.3 eV": 0.12, "0 to 1.5 eV": 0.12}, "shares_at_the_fermi_level_percent": {"P 3p": 55, "Cu 3d": 23, "Y 4d": 12, "O 2p": 2, "the rest": 8}, "states_at_the_fermi_level_per_eV_per_atom_of_its_element": {"Y 4d": 0.085, "Cu 3d": 0.12, "P 3p": 0.3, "O 2p": 0.026}}, "ground_state": {"method": "r²SCAN", "program": "our DFT code", "energy_above_hull_meV_per_atom": 18, "magnetic_order": "none"}, "notes_on_the_results": {"notes": ["Within 1.5 eV of the Fermi level the density of states, per eV and atom and averaged over about 0.1 eV, is highest (0.49) at −1.45 eV. Within 1.5 eV of the Fermi level it is lowest (0.072) at +1.05 eV."]}, "run_times": {"this_property": ["Our DFT code, r²SCAN single point with density of states (13 atoms, 9×9×9 k-mesh, 17×17×17 k-mesh for the density of states): 50 s on 16 vCPUs (AMD EPYC)."]}}